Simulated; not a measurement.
{"material": "amorphous Ge₂₂Si₅Se₇₃", "family": "chalcogenide glasses", "design": {"Ge": 22, "As": 0, "Sb": 0, "Si": 5, "Ga": 0, "chalcogens": {"Se": 100}}, "nominal_atomic_percent": {"Ge": 22, "Si": 5, "Se": 73.0}, "method": "One small cell of this glass, which a learned potential quenched from the melt. r²SCAN-D3 in the DFT code relaxed the atoms without spin, in a cell whose volume the potential had set, and HSE06 was run on the result. A gap lies between a cell's highest filled and lowest empty levels at Γ. The gap without tail states leaves about four orbitals per hundred atoms out of each band. The formation energy is from the elements' crystals, with no correction. The quench is many orders of magnitude faster than any real melt's, and the glass has no hydrogen or pores, so a deposited film may be denser or lighter. This composition may crystallise or unmix when it is really melted. In tests r²SCAN-D3 lowered the potential's resting cells by 20 to 75 meV/atom, so the potential's structures are approximate.", "check_against_measurements": "None of these values has been checked against measurements.", "atoms_in_the_cell": {"Ge": 18, "Se": 59, "Si": 4}, "shows_crystalline_order": false, "formation_energy_ev_per_atom": -0.181, "r2scan_gap_ev": 0.451, "r2scan_gap_without_tail_states_ev": 1.888, "hse06_gap_ev": 0.71, "hse06_gap_without_tail_states_ev": 2.516, "relaxation": {"converged": true, "steps": 19, "energy_change_ev": -1.346, "largest_force_left_ev_per_angstrom": 0.04}, "structure_from_the_learned_potential": {"cubic_cell_side_angstrom": 13.919, "positions_angstrom": {"Ge": [[12.373, 2.106, 13.626], [10.598, 4.126, 5.499], [1.748, 1.897, 1.301], [12.215, 9.841, 1.609], [2.708, 12.217, 8.143], [10.734, 8.248, 11.897], [9.037, 10.242, 0.617], [12.787, 2.607, 3.212], [13.859, 5.281, 5.601], [4.388, 6.393, 10.964], [6.568, 2.504, 2.814], [3.687, 9.729, 9.495], [5.105, 10.359, 6.238], [3.325, 3.82, 9.564], [11.588, 11.036, 6.264], [8.977, 2.853, 11.875], [13.345, 8.894, 4.864], [7.839, 0.655, 9.227]], "Se": [[1.184, 0.459, 10.49], [9.653, 6.338, 12.829], [4.161, 12.547, 6.29], [6.833, 0.166, 5.002], [8.399, 7.712, 9.46], [8.392, 1.298, 3.742], [13.776, 11.197, 5.376], [7.355, 7.141, 5.84], [6.135, 1.949, 8.139], [4.585, 1.633, 3.734], [0.924, 7.415, 5.996], [12.904, 13.682, 13.404], [5.642, 9.183, 8.276], [11.713, 11.937, 2.595], [8.15, 4.228, 10.089], [6.707, 10.139, 1.173], [2.902, 0.476, 13.662], [3.281, 3.258, 2.53], [4.121, 8.74, 4.783], [11.018, 2.368, 1.622], [10.765, 7.758, 9.574], [13.878, 8.478, 2.591], [3.143, 4.548, 11.808], [13.06, 10.413, 13.376], [3.946, 11.989, 10.166], [11.348, 2.919, 11.623], [9.401, 10.217, 12.183], [11.736, 2.07, 5.262], [6.238, 6.77, 12.401], [1.051, 13.905, 8.188], [13.001, 8.186, 12.592], [7.759, 12.302, 8.572], [6.738, 1.892, 0.518], [12.967, 13.533, 11.08], [3.933, 12.888, 1.241], [4.716, 5.57, 8.744], [13.63, 4.848, 3.255], [6.687, 7.885, 2.114], [0.424, 0.81, 2.923], [11.068, 8.837, 5.576], [7.83, 0.777, 11.588], [6.44, 4.876, 3.068], [8.383, 3.826, 6.321], [8.111, 3.822, 13.871], [0.481, 3.342, 13.806], [11.933, 5.328, 7.012], [6.206, 13.058, 0.874], [7.093, 10.565, 4.936], [4.254, 1.596, 9.536], [10.023, 12.65, 5.53], [2.992, 8.307, 11.251], [1.576, 3.684, 6.38], [1.107, 3.882, 8.664], [9.701, 12.393, 1.455], [9.999, 1.176, 8.389], [1.863, 10.002, 8.004], [11.477, 11.53, 8.571], [10.051, 5.468, 3.606], [10.253, 8.537, 1.708]], "Si": [[8.089, 6.221, 11.178], [6.352, 8.499, 4.289], [8.028, 5.326, 4.636], [9.821, 12.897, 7.79]]}}, "structure_relaxed_by_dft": {"cubic_cell_side_angstrom": 13.919, "positions_angstrom": {"Ge": [[12.414, 2.182, 13.538], [10.591, 3.981, 5.519], [1.752, 1.928, 1.148], [12.476, 9.869, 1.823], [2.3, 12.061, 8.309], [10.899, 8.391, 11.986], [9.324, 10.419, 0.714], [12.768, 2.57, 3.214], [13.9, 5.077, 5.786], [4.503, 6.311, 10.687], [6.48, 2.623, 2.615], [3.355, 9.613, 9.667], [4.924, 10.297, 6.46], [3.513, 3.746, 9.428], [11.545, 10.821, 6.374], [9.029, 3.035, 11.886], [13.402, 8.662, 5.085], [7.897, 0.721, 9.293]], "Se": [[0.12, 0.717, 9.993], [9.547, 6.632, 12.886], [3.909, 12.436, 6.563], [6.636, 0.169, 4.63], [8.871, 7.875, 9.315], [8.269, 1.317, 3.379], [13.768, 10.992, 5.526], [7.399, 7.149, 5.818], [6.293, 1.927, 7.991], [4.667, 1.543, 3.642], [1.005, 7.181, 6.165], [13.07, 13.787, 13.285], [5.431, 9.264, 8.56], [11.924, 11.881, 2.942], [8.254, 4.356, 10.081], [6.972, 10.293, 1.195], [2.453, 13.866, 13.87], [3.352, 3.309, 2.059], [4.108, 8.764, 4.829], [11.097, 2.655, 1.516], [11.182, 7.798, 9.713], [0.07, 8.366, 2.831], [3.742, 4.317, 11.718], [13.416, 10.358, 13.617], [3.256, 11.875, 10.479], [11.389, 3.157, 11.633], [9.749, 10.451, 12.253], [11.594, 1.866, 5.122], [6.312, 7.31, 11.784], [0.6, 13.697, 7.942], [13.128, 8.195, 12.815], [7.741, 12.328, 8.823], [6.251, 2.512, 0.199], [12.414, 13.248, 11.138], [4.279, 13.194, 1.294], [4.691, 5.562, 8.439], [13.663, 4.775, 3.439], [6.886, 8.162, 2.234], [0.382, 0.841, 2.771], [11.119, 8.575, 5.745], [8.083, 0.874, 11.653], [6.27, 4.93, 3.22], [8.406, 3.841, 6.381], [8.208, 3.876, 0.055], [0.525, 3.407, 13.658], [11.925, 5.099, 7.107], [6.084, 13.6, 0.038], [7.04, 10.609, 5.416], [4.183, 1.519, 8.881], [10.038, 12.461, 5.603], [2.796, 7.891, 11.166], [1.514, 3.42, 6.535], [1.198, 3.726, 8.851], [10.2, 12.526, 1.436], [10.021, 1.106, 8.297], [1.583, 9.804, 8.111], [11.3, 11.315, 8.679], [10.042, 5.33, 3.633], [10.45, 8.641, 1.738]], "Si": [[8.276, 6.441, 11.005], [6.37, 8.663, 4.428], [7.995, 5.294, 4.662], [9.763, 12.791, 7.851]]}}, "run_times": ["a learned potential's quench at 0.5 K/ps in LAMMPS, 4 melts to a run, 4 runs (400 atoms): 5,978 to 6,687 s each on 4 vCPUs (AMD EPYC).", "a learned potential's quench of 6 small cells in LAMMPS (81 atoms): 234 s on 4 vCPUs (AMD EPYC).", "r²SCAN-D3 relaxation, 6 runs (79 to 81 atoms): 145 to 508 s each on 16 vCPUs (AMD EPYC, Intel Xeon).", "r²SCAN-D3 single point, 6 runs (79 to 81 atoms): 10 to 35 s each on 16 vCPUs (AMD EPYC, Intel Xeon).", "HSE06 single point, 6 runs (79 to 81 atoms): 31 to 71 s each on 16 vCPUs (AMD EPYC, Intel Xeon)."]}